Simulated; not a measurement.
{"reaction": "Mo(N(CH3)2)4 + AlH(CH3)2 → MoH(N(CH3)2)3 + Al(N(CH3)2)(CH3)2", "what": "Exchange of ligands in the gas: N(CH3)2 on Mo changes places with H on the Al of AlH(CH3)2.", "about": "One reaction of two uncharged molecules in the gas. The first is a precursor for atomic layer or chemical vapour deposition, a fragment of one or the product of its earlier exchanges, and the other a co-reactant, etchant, by-product or radical that it may meet. Such reactions run where doses overlap, and are only analogues of those on a surface. The reaction was listed by rule, so the same pair may react faster in another way, and its molecules may never have been made. Each is taken as a monomer, though some, such as BH3 and many of Al's, dimerise. Formulas show which atoms are joined, and no multiple bonds.", "method": {"program": "PySCF 2.15.1, in Gaussian basis sets with density fitting. Elements beyond Kr have scalar-relativistic core potentials, and lighter ones no relativity.", "search": "The learned potential OrbMol-v2 searched each molecule's shapes, conformers and spins. It sought the path from random guesses with the bonds half made, and by drawing the free molecules together, and followed each saddle down on both sides. Isomers of one complex are taken to interconvert freely.", "structures": "The lowest few forms of each molecule and the lowest path's saddles were relaxed in ωB97X-D3(BJ), in def2-TZVP with def2-SVP on C and H. So were that path's intermediates, and the reactants' complex and the deepest one where the potential binds them by over 34 kJ/mol, in one whole spin. That functional also gave the harmonic vibrations (by finite differences), the dipoles, the Mayer bond orders and the Hirshfeld charges, whose free atoms are spherical, spin-restricted Hartree–Fock ones. A structure that is marked as repeated is ωB97X-V's instead, as are its vibrations.", "energies": "Single points on those structures in def2-TZVPD, with no counterpoise correction. ωB97M-V is the main method, and each molecule has the spin that is lowest in it. Open shells are unrestricted, and so is a singlet saddle, pair's complex or molecule with a partly filled d shell, where ωB97X-D3(BJ) finds that lower. Those states were tested for stability only in that functional, from which the others start. The d⁰ molecules of Cr, Ru and Os were tested too, unless a doubt says otherwise, but are taken as open shells only where all four functionals prefer that by 8 kJ/mol or more, since exact exchange favours it. Other singlet molecules are restricted and untested. r²SCAN has no exact exchange, and usually puts barriers too low. Spin–orbit coupling is left out, but for the levels of free O, OH and halogen atoms, which are from separate first-order PBE0 runs in our DFT code.", "thermal_terms": "Ideal gases at 1 bar, of rigid rotors with unscaled harmonic vibrations, each in one conformer. The entropy of modes under about 100 cm⁻¹ is damped by Grimme's formula. All the methods share these terms.", "rates": "Transition-state theory from the free reactants over each saddle, with Eckart's tunnelling. That is in series with their meeting, as hard spheres 5 Å across, and with the products' parting, by detailed balance with such a meeting (or for a single product, with its falling apart at kT/h). They're forward rates, in the limit of high pressure, with any complex in a steady state. An error of 10 kJ/mol changes one eightfold at 300 °C. The shared entropies' error can be tenfold too, and isn't in the spread."}, "known_errors": ["Against measurements on small molecules, ωB97M-V missed three of our five marks. Its reaction enthalpies are off by 7 kJ/mol on average (8%) in 27 cases with no transition metal, which passed, and by 20 (24%) in 14 with one, which missed. Its 16 rates of abstraction are off threefold on average, which passed. Its 12 other rates are off twentyfold, and their changes between like cases by 106%, which missed. The worst are its only two of transition metals: Ti(NMe2)4 with NH3 is ten million times too slow, for no known reason, and Fe(CO)4 with H2, which changes spin, 20,000 times too fast. Its 20 activation energies are off by 7 kJ/mol (42%), which missed. In that order CCSD(T), which lacks that Ti case, is off by 6%, 16%, elevenfold, eightfold and 21%. Four more cases have no calculated rate. Nearly all the rates are of silanes and germanes, and none is of Mo, W, Ru, Rh or Ir, nor of an exchange between centres, a silylation, an addition to an oxo or a transfer of O.", "In 47 random cases with a rate, most of them small, a separate search from other random starts gave one over ten times higher in 1 (2%), by 300,000 times, and over ten times lower in 2.", "DFT refines only the potential's lowest saddle for a stage, unless that fails. "], "molecules": {"Mo(N(CH3)2)4": {"spin": "singlet", "reacting_bonds": ["Mo–N 1.93 Å, order 0.96"], "charges_e": ["Mo +0.64"], "dipole_D": 0.0, "symmetry_number": 4}, "AlH(CH3)2": {"spin": "singlet", "reacting_bonds": ["Al–H 1.59 Å, order 0.94"], "charges_e": ["Al +0.55"], "dipole_D": 0.75, "symmetry_number": 2}, "MoH(N(CH3)2)3": {"spin": "triplet", "other_spins_over_it_kJ_mol": {"singlet": {"ωB97M-V": 5.2, "PW6B95-D3(BJ)": 2.6, "PBE0-D3(BJ)": 12.9, "r²SCAN-D4": 16.4}}, "reacting_bonds": ["Mo–H 1.69 Å, order 0.92"], "charges_e": ["Mo +0.62"], "dipole_D": 2.11, "symmetry_number": 3}, "Al(N(CH3)2)(CH3)2": {"spin": "singlet", "reacting_bonds": ["Al–N 1.78 Å, order 1.14"], "charges_e": ["Al +0.57"], "dipole_D": 0.17, "symmetry_number": 2}}, "reaction_enthalpy_at_298_K_kJ_mol": {"ωB97M-V": -17.8, "PW6B95-D3(BJ)": -11.0, "PBE0-D3(BJ)": -18.9, "r²SCAN-D4": -25.6, "range": "14.6 kJ/mol, 80% of their mean size", "signs": "agree"}, "of_which_zero_point_kJ_mol": -0.4, "reaction_entropy_at_298_K_J_mol_K": 34.3, "ωB97M-V_reaction_free_energy_at_1_bar_kJ_mol": {"100 °C": -30.7, "200 °C": -34.3, "300 °C": -38.0, "400 °C": -41.6}, "paths": [{"whole_spin": "singlet", "tries": 124, "path": "The lowest found. A lower one may exist.", "stages": [{"no_barrier": "On the potential the free reactants can fall together into an intermediate with both the old and the new bonds with no barrier. ωB97X-D3(BJ) single points at 24 places on that approach, from +7 to -196 kJ/mol over those molecules in their lowest spins, show none over 4 kJ/mol, though one between two of them wouldn't show, and that functional and basis tend to bind more than ωB97M-V does."}, {"no_saddle_in_DFT": "The potential has one between an intermediate with both the old and the new bonds and the products' complex. DFT converged no saddle from it.", "electronic_energy_of_the_potentials_saddle_over_the_free_reactants_kJ_mol": {"ωB97M-V": -113.6, "PW6B95-D3(BJ)": -121.8, "PBE0-D3(BJ)": -108.7, "r²SCAN-D4": -109.5, "range": "13.1 kJ/mol, 12% of their mean size", "signs": "agree"}}]}, {"whole_spin": "triplet", "tries": 124, "path": "The lowest found, which DFT didn't confirm whole, so it has no rate. A lower one may exist.", "stages": [{"unchecked": "On the potential the free reactants can fall together into an intermediate with both the old and the new bonds with no barrier. DFT's check of that failed."}, {"no_saddle_in_DFT": "On the potential the free products can fall together into an intermediate with both the old and the new bonds with no barrier. ωB97X-D3(BJ) single points at 24 places on that approach, from -19 to -152 kJ/mol over those molecules in their lowest spins, rise by 15 kJ/mol, so there may be a barrier of up to about that, but a search from their top found no saddle of this reaction."}]}], "rates": {"whole_spin": "singlet", "no_saddle": "The methods enter only by the reaction's free energy, so their agreement says nothing of the rate's error.", "°C": [100, 200, 300, 400], "log10_rate_constant_cm3_per_molecule_and_s": {"hard spheres": [-9.5, -9.4, -9.4, -9.4]}, "ωB97M-V_log10_chance_per_collision": [0.0, 0.0, 0.0, 0.0], "ωB97M-V_limited_at_300_°C_by": "the reactants' meeting, so this is only a ceiling, and the need to line up can make the real rate far lower"}, "doubts": ["Some of these results are doubtful; see the notes after them."], "notes_on_the_results": {"doubts": ["A stage of the singlet path has no saddle in DFT, and its rate takes that stage to be no bottleneck.", "The rate is the singlet path's, which the products in their lowest spins can reach only by a change of spin. That crossing wasn't calculated, and can make it far slower, unless they can first form in that spin at little cost.", "At 100 °C and 1 bar a complex's free energy in ωB97M-V is 60 kJ/mol under both the free reactants' and the products'. So once collisions have cooled it the pair can be held there, and the products may come far more slowly than this rate, which counts only free reactants."]}, "run_times": ["search over shapes, conformers and spins, with the learned potential OrbMol-v2, 2 runs (29 to 37 atoms): 200 to 236 s each on 16 vCPUs (AMD EPYC).", "ωB97X-D3(BJ) relaxations and vibrations, and single points in four functionals, in PySCF, 2 runs (29 to 37 atoms): 5,062 to 9,004 s each on 16 vCPUs (AMD EPYC).", "search over shapes, conformers and spins, with the learned potential OrbMol-v2, 2 runs (10 to 18 atoms): 15 to 38 s each on 4 vCPUs (AMD EPYC).", "ωB97X-D3(BJ) relaxations and vibrations, and single points in four functionals, in PySCF (10 atoms): 106 s on 4 vCPUs (AMD EPYC).", "ωB97X-D3(BJ) relaxations and vibrations, and single points in four functionals, in PySCF (18 atoms): 494 s on 8 vCPUs (Intel Xeon).", "search for a reaction's path, with the learned potential OrbMol-v2, 2 runs (47 atoms): 5,097 to 6,089 s each on 16 vCPUs (AMD EPYC).", "ωB97X-D3(BJ) single points along a path, in PySCF (47 atoms): 6,657 s on 32 vCPUs (AMD EPYC).", "ωB97X-D3(BJ) saddle search and vibrations, and single points in four functionals, in PySCF (47 atoms): 36,492 s on 32 vCPUs (AMD EPYC).", "a repeat in ωB97X-V in PySCF, with no result as it passed its time limit: 60,004 s on 32 vCPUs (Intel Xeon).", "ωB97X-D3(BJ) relaxation of a complex, its vibrations, and single points in four functionals, in PySCF, 3 runs (47 atoms): 8,546 to 26,407 s each on 32 vCPUs (AMD EPYC).", "ωB97X-V relaxation of a complex, its vibrations, and single points in four functionals, in PySCF, 3 runs (47 atoms): 23,957 to 43,625 s each on 32 vCPUs (AMD EPYC, Intel Xeon).", "single points along a path in PySCF, with no result as it passed its time limit, 2 runs: 60,004 s each on 32 vCPUs (AMD EPYC, Intel Xeon).", "single points along a path in PySCF, with no result as it passed its time limit: 60,004 s on 60 vCPUs (Intel Xeon).", "ωB97X-D3(BJ) single points along a path, and a saddle search from its top, in PySCF (47 atoms): 48,821 s on 60 vCPUs (AMD EPYC)."]}